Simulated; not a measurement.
{"material": "Fm-3m TbTe(100) on 6H SiC(10-10)", "family": "metals on semiconductors and insulators", "design": {"substrate": "SiC 6H", "film": "TbTe", "fit": 1}, "method": "One abrupt interface between two stoichiometric slabs in vacuum, at 0 K, with the film strained to the substrate. Indices are on the axes of each space group's standard setting. Each crystal was relaxed beforehand in r²SCAN+rVV10 in VASP. The learned potential PET-MAD ranked its faces and endings, and with D3 chose the arrangement, and but for magnetic metals and some other magnets set the film's thinning and inner displacements and each slab's far face, which DFT holds as they are. r²SCAN+rVV10 in our DFT code (PAW, 480 eV, dipole correction) relaxed up to 6 Å on each side of the interface, and the same atoms of each slab alone, for up to three pairs of endings. The values are those of the pair with the highest work of separation less the cost of its two cuts, which is the potential's less what the bare slabs gain in DFT. Band edges are those of the unstrained bulk crystals in HSE06, plus any spin–orbit shift from r²SCAN in VASP, lined up by the atoms' potentials in each slab's middle, and followed to the interface along any field there.", "check_against_measurements": {"summary": "The barriers were compared with published measurements on 249 pairs, whatever face was measured and with a pair's two barriers related by its measured gap, and were 0.45 eV off for electrons and 0.53 for holes (root mean square), with the largest misses on wide gaps. Their differences between two substrates under one metal beat predicting none, though for electrons only narrowly without the gaps of over 5 eV, but those between two metals on one substrate didn't: they were 0.44 eV off against 0.38, though 70% of those measured at 0.2 eV or more had the right sign. The works were compared with those of 62 pairs, mostly from liquid drops on ceramics or glass and then raised by 28% (the median by which the solid metals' calculated surface energies exceed their liquids' measured surface tensions), and were 0.76 J/m² too high on average, most of all on nitrides, SiC and diamond, and their differences were worse than predicting none (1.04 against 0.54 J/m²). The dipole is unchecked. Where two metals' barriers were calculated to differ by 0.65 eV or more, the measured difference was typically a third of that, so a ranking of metals is the calculation's, and may not hold in real contacts. The 25 electron barriers that were calculated at 0.6 eV or less, with 1.5 eV or more for holes, were 0.5 eV too low on average. About a fifth of the library was added after this comparison: most of its magnets, ordered alloys and semimetals, every crystal of over 24 atoms, and those with Pr, Nd or a noble gas. Eleven electron barriers with those metals, seven of them Cr's, were then 0.77 eV off, or 0.43 without Cr on BN, which was 2.2 eV too low. Three more were stopped unfinished.", "properties": {"electron barrier": {"bar": "missed, with an error in a change of substrate of 0.63 eV, against a bar of 0.40 and 1.31 for predicting no change", "least_change_taken_as_resolved": "0.65 eV"}, "hole barrier": {"bar": "missed, with an error in a change of substrate of 0.80 eV, against a bar of 0.40 and 1.71 for predicting no change", "least_change_taken_as_resolved": "0.8 eV"}}, "failed": {"a barrier's change between two metals on one substrate": "an error of 0.44 eV, against a bar of 0.40 and 0.38 for predicting no change", "work of separation": "an error in a change of 1.04 J/m², against a bar of 0.45 and 0.54 for predicting no change"}}, "known_limit": "Against measurements of liquid metals on crystals with a gap, this method's works of separation did worse than predicting no change. They are those of ideal, clean faces, and can be many times the measured ones, above all on diamond, SiC and nitrides. Where our DFT code holds a lanthanide's 4f shell in the core, it uses pslibrary's PAW files with an added f projector. That projector was set by agreement with VASP, so a repeat in VASP isn't wholly independent.", "warnings": ["The 4f electrons of Tb are held in the core, as for a trivalent atom, by pslibrary's PAW files with an added f projector that was set by agreement with VASP.", "Nothing tests how far the two crystals would react in time, or whether this interface could be grown. Other faces, endings or oxygen contents can give very different values."], "caution": "Some of these results are doubtful; see the notes after them.", "substrate": {"formula": "SiC", "space_group": "P6_3mc (6H)", "lattice_lengths_A": [3.074, 3.074, 15.086], "face": "(10-10)", "cells_in_the_ending": 1, "outer_planes_before_relaxing": "SiC, Si₂C₂ at 0.9 Å, Si₂C₂ at 1.8 Å, Si₂C₂ at 2.7 Å (the cut goes through a plane of Si₂C₂, and leaves it partly filled, with SiC)", "on_the_relaxed_bare_face": "each element's outermost atom lies at a depth of 0.0 Å for C and 0.0 Å for Si", "hse06_gap_eV": 2.91, "r2scan_rvv10_gap_without_spin_orbit_coupling_eV": 2.36, "spin_orbit_coupling_included": false, "bare_ionisation_energy_eV": 6.38, "bare_electron_affinity_eV": 3.47}, "film": {"formula": "TbTe", "space_group": "Fm-3m", "lattice_lengths_A": [6.145, 6.145, 6.145], "face": "(100)", "cells_in_the_ending": 1, "outer_planes_before_relaxing": "TbTe, TbTe at 3.1 Å", "on_the_relaxed_bare_face": "each element's outermost atom lies at a depth of 0.0 Å for Te and 0.7 Å for Tb", "note": "The lattice lengths are the unstrained crystal's, and the bare levels the strained film's.", "bare_work_function_eV": 3.39}, "fit": "5 cells of TbTe(100) on 2 of SiC(10-10), with [001] along [1-210], in 92.8 Å² and 208 atoms; the film is strained by +0.1% and −1.8% in the plane and +0.4% along its normal", "values": {"electron_barrier_eV": 1.38, "hole_barrier_eV": 1.53, "shortest_distance_across_A": 2.35}, "standard_errors": {}, "definitions": {"electron_barrier_eV": "The substrate's conduction edge less the Fermi level.", "hole_barrier_eV": "The Fermi level less the substrate's valence edge.", "shortest_distance_across_A": "The shortest distance between an atom of the substrate and one of the film."}, "search": ["the learned potential PET-MAD, with D3's dispersion, relaxed 30 placings of 3 pairs of endings, and has a work of separation of 2.17 J/m² for this one", "SiC ends, before relaxing and in one cell of its face, in SiC, Si₂C₂ at 0.9 Å, Si₂C₂ at 1.8 Å, Si₂C₂ at 2.7 Å (the cut goes through a plane of Si₂C₂, and leaves it partly filled, with SiC)", "TbTe ends, before relaxing and in one cell of its face, in TbTe, TbTe at 3.1 Å", "the potential has no spin, and was given Y in place of Tb"], "bonding": "shortest distance across 2.35 Å (Tb–C, the film's atom first); contacts within 1.17 times their covalent radii and 0.7 Å of both atoms' shortest: Tb–C 8.6 per nm² at 2.35–3.07 Å, Tb–Si 12.9 per nm² at 2.83–3.39 Å", "structure": {"cell_A": [[-6.149, 0.0, 0.0], [-3.074, -15.086, 0.0], [0.0, 0.0, 44.8]], "symbols": "Si C Si Si C C Si Si C C Si Si C C Si Si C C Si Si C C Si Si C C Si Si C C Si Si C C Si Si C C Si Si C C Si Si C C Si Si C C Si Si C C Si Si C C Si Si C C Si Si C C Si Si C C Si Si C C Si Si C C Si Si C C Si C Si C Si Si C C Si Si C C Si Si C C Si Si C C Si Si C C Si Si C C Si Si C C Si Si C C Si Si C C Si Si C C Si Si C C Si Si C C Si Si C C Si Si C C Si Si C C Si Si C C Si Si C C Si Si C C Si Si C C Si Si C C Si C Tb Te Tb Te Tb Te Tb Te Tb Te Tb Te Tb Te Tb Te Tb Te Tb Te Tb Te Tb Te Tb Te Tb Te Tb Te Tb Te Tb Te Tb Te Tb Te Tb Te", "substrate_atoms": 168, "positions_from_the_learned_potential_A": [[-4.61, -14.98, 7.12], [-4.61, -13.27, 7.05], [-3.08, -2.6, 7.8], [-3.07, -12.53, 7.69], [-3.07, -0.74, 7.7], [-3.08, -10.74, 7.93], [-4.61, -9.98, 8.54], [-4.61, -5.05, 8.81], [-4.61, -8.18, 8.79], [-4.61, -3.19, 8.67], [-6.15, -15.06, 9.59], [-6.15, -7.59, 9.51], [-6.15, -5.67, 9.58], [-6.15, -13.21, 9.57], [-4.61, -2.52, 10.47], [-4.61, -12.55, 10.43], [-4.61, -0.65, 10.43], [-4.61, -10.68, 10.45], [-6.15, -10.06, 11.31], [-6.15, -5.04, 11.38], [-6.15, -8.16, 11.36], [-6.15, -3.15, 11.33], [-4.61, -15.07, 12.23], [-4.61, -7.57, 12.22], [-4.61, -5.65, 12.23], [-4.61, -13.19, 12.23], [-3.07, -2.51, 13.11], [-3.07, -12.57, 13.11], [-3.07, -0.63, 13.11], [-3.07, -10.68, 13.11], [-4.61, -10.05, 14.0], [-4.61, -5.02, 14.0], [-4.61, -8.17, 14.0], [-4.61, -3.14, 14.0], [-6.15, -15.08, 14.89], [-6.15, -7.54, 14.89], [-6.15, -5.65, 14.89], [-6.15, -13.19, 14.89], [-4.61, -2.51, 15.77], [-4.61, -12.57, 15.77], [-4.61, -0.63, 15.77], [-4.61, -10.68, 15.77], [-6.15, -10.05, 16.66], [-6.15, -5.02, 16.66], [-6.15, -8.17, 16.66], [-6.15, -3.14, 16.66], [-4.61, -15.08, 17.55], [-4.61, -7.54, 17.55], [-4.61, -5.65, 17.55], [-4.61, -13.19, 17.55], [-3.07, -2.51, 18.44], [-3.07, -12.57, 18.44], [-3.07, -0.63, 18.44], [-3.07, -10.68, 18.44], [-4.61, -10.05, 19.32], [-4.61, -5.02, 19.32], [-4.61, -8.17, 19.32], [-4.61, -3.14, 19.32], [-6.15, -15.08, 20.22], [-6.15, -7.54, 20.2], [-6.15, -5.66, 20.19], [-6.15, -13.19, 20.21], [-4.6, -2.5, 21.11], [-4.61, -12.58, 21.1], [-4.6, -0.61, 21.1], [-4.61, -10.69, 21.11], [-6.15, -10.07, 21.99], [-6.15, -5.01, 21.96], [-6.15, -8.18, 21.97], [-6.15, -3.14, 21.94], [-1.53, -0.01, 22.92], [-4.62, -7.52, 22.81], [-4.6, -5.64, 22.81], [-4.62, -13.2, 22.88], [-3.07, -2.47, 23.86], [-3.08, -12.61, 23.78], [-3.07, -0.6, 23.8], [-3.07, -10.69, 23.83], [-4.64, -10.05, 24.69], [-4.6, -4.97, 24.6], [-4.62, -8.16, 24.61], [-4.64, -3.12, 24.64], [-6.15, -7.39, 25.43], [-6.15, -5.57, 25.37], [-7.69, -14.98, 7.12], [-7.68, -13.27, 7.05], [-6.15, -2.6, 7.8], [-6.15, -12.53, 7.69], [-6.15, -0.74, 7.7], [-6.15, -10.74, 7.93], [-7.69, -9.98, 8.54], [-1.54, -5.05, 8.81], [-7.69, -8.18, 8.79], [-1.54, -3.19, 8.67], [-3.07, -15.06, 9.59], [-3.08, -7.59, 9.51], [-3.08, -5.67, 9.58], [-3.07, -13.21, 9.57], [-1.54, -2.52, 10.47], [-7.68, -12.55, 10.43], [-1.54, -0.65, 10.43], [-7.68, -10.68, 10.45], [-3.07, -10.06, 11.31], [-3.08, -5.04, 11.38], [-3.08, -8.16, 11.36], [-3.07, -3.15, 11.33], [-7.69, -15.07, 12.23], [-7.69, -7.57, 12.22], [-1.54, -5.65, 12.23], [-7.69, -13.19, 12.23], [-6.15, -2.51, 13.11], [-6.15, -12.57, 13.11], [-6.15, -0.63, 13.11], [-6.15, -10.68, 13.11], [-7.69, -10.05, 14.0], [-1.54, -5.02, 14.0], [-7.69, -8.17, 14.0], [-1.54, -3.14, 14.0], [-3.07, -15.08, 14.89], [-3.07, -7.54, 14.89], [-3.07, -5.65, 14.89], [-3.07, -13.19, 14.89], [-1.54, -2.51, 15.77], [-7.69, -12.57, 15.77], [-1.54, -0.63, 15.77], [-7.69, -10.68, 15.77], [-3.07, -10.05, 16.66], [-3.07, -5.02, 16.66], [-3.07, -8.17, 16.66], [-3.07, -3.14, 16.66], [-7.69, -15.08, 17.55], [-1.54, -7.54, 17.55], [-1.54, -5.65, 17.55], [-7.69, -13.19, 17.55], [-6.15, -2.51, 18.44], [-6.15, -12.57, 18.44], [-6.15, -0.63, 18.44], [-6.15, -10.68, 18.44], [-7.69, -10.05, 19.32], [-1.54, -5.02, 19.32], [-7.69, -8.17, 19.32], [-1.54, -3.14, 19.32], [-6.15, -0.0, 20.23], [-3.08, -7.54, 20.2], [-3.07, -5.65, 20.19], [-3.07, -13.19, 20.21], [-1.54, -2.5, 21.1], [-7.68, -12.58, 21.11], [-1.55, -0.61, 21.1], [-7.69, -10.69, 21.11], [-3.07, -10.07, 22.01], [-3.08, -4.99, 21.95], [-3.07, -8.19, 21.97], [-3.07, -3.11, 22.0], [-4.62, -0.01, 22.93], [-1.53, -7.52, 22.81], [-1.55, -5.64, 22.81], [-7.68, -13.2, 22.88], [-6.15, -2.46, 23.72], [-6.15, -12.61, 23.81], [-6.15, -0.63, 23.68], [-6.14, -10.7, 23.78], [-7.64, -10.05, 24.68], [-1.55, -4.97, 24.59], [-7.67, -8.16, 24.61], [-1.51, -3.12, 24.64], [-3.07, -7.44, 25.26], [-3.08, -5.67, 25.49], [-9.17, -14.86, 37.05], [-6.09, -14.86, 37.75], [-6.09, -14.87, 34.64], [-9.17, -14.87, 34.09], [-9.16, -14.85, 30.52], [-6.09, -14.86, 31.29], [-6.06, -14.98, 26.0], [-9.16, -14.95, 27.43], [-3.02, -2.8, 37.05], [-6.09, -2.8, 37.75], [-6.09, -2.8, 34.64], [-3.02, -2.8, 34.09], [-3.03, -2.76, 31.01], [-6.1, -2.69, 31.31], [-6.14, -3.24, 26.48], [-3.03, -2.62, 28.0], [-3.02, -8.83, 37.05], [-6.09, -8.83, 37.75], [-6.09, -8.83, 34.64], [-3.02, -8.83, 34.09], [-3.02, -8.86, 31.03], [-6.09, -8.85, 31.08], [-6.11, -9.24, 27.64], [-3.03, -8.76, 27.93], [-6.09, -5.81, 37.05], [-3.02, -5.81, 37.75], [-3.02, -5.82, 34.64], [-6.09, -5.81, 34.09], [-6.1, -5.73, 31.22], [-3.02, -5.81, 31.21], [-3.02, -5.6, 27.88], [-6.09, -5.86, 28.37], [-6.09, -11.85, 37.05], [-3.02, -11.85, 37.75], [-3.02, -11.85, 34.64], [-6.09, -11.85, 34.09], [-6.09, -11.88, 30.92], [-3.01, -11.9, 31.23], [-3.04, -11.8, 26.58], [-6.1, -12.26, 27.92]], "relaxed_positions_A": [[-4.61, -14.98, 7.12], [-4.61, -13.27, 7.05], [-3.08, -2.6, 7.8], [-3.07, -12.53, 7.69], [-3.07, -0.74, 7.7], [-3.08, -10.74, 7.93], [-4.61, -9.98, 8.54], [-4.61, -5.05, 8.81], [-4.61, -8.18, 8.79], [-4.61, -3.19, 8.67], [-6.15, -15.06, 9.59], [-6.15, -7.59, 9.51], [-6.15, -5.67, 9.58], [-6.15, -13.21, 9.57], [-4.61, -2.52, 10.47], [-4.61, -12.55, 10.43], [-4.61, -0.65, 10.43], [-4.61, -10.68, 10.45], [-6.15, -10.06, 11.31], [-6.15, -5.04, 11.38], [-6.15, -8.16, 11.36], [-6.15, -3.15, 11.33], [-4.61, -15.07, 12.23], [-4.61, -7.57, 12.22], [-4.61, -5.65, 12.23], [-4.61, -13.19, 12.23], [-3.07, -2.51, 13.11], [-3.07, -12.57, 13.11], [-3.07, -0.63, 13.11], [-3.07, -10.68, 13.11], [-4.61, -10.05, 14.0], [-4.61, -5.02, 14.0], [-4.61, -8.17, 14.0], [-4.61, -3.14, 14.0], [-6.15, -15.08, 14.89], [-6.15, -7.54, 14.89], [-6.15, -5.65, 14.89], [-6.15, -13.19, 14.89], [-4.61, -2.51, 15.77], [-4.61, -12.57, 15.77], [-4.61, -0.63, 15.77], [-4.61, -10.68, 15.77], [-6.15, -10.05, 16.66], [-6.15, -5.02, 16.66], [-6.15, -8.17, 16.66], [-6.15, -3.14, 16.66], [-4.61, -15.08, 17.55], [-4.61, -7.54, 17.55], [-4.61, -5.65, 17.55], [-4.61, -13.19, 17.55], [-3.07, -2.51, 18.44], [-3.07, -12.57, 18.44], [-3.07, -0.63, 18.44], [-3.07, -10.68, 18.44], [-4.61, -10.05, 19.32], [-4.61, -5.02, 19.32], [-4.61, -8.17, 19.32], [-4.61, -3.14, 19.32], [-6.16, -15.1, 20.23], [-6.15, -7.54, 20.2], [-6.15, -5.65, 20.2], [-6.15, -13.19, 20.22], [-4.6, -2.5, 21.11], [-4.59, -12.57, 21.09], [-4.61, -0.62, 21.14], [-4.6, -10.68, 21.1], [-6.14, -10.06, 21.98], [-6.15, -5.01, 21.97], [-6.16, -8.19, 21.99], [-6.14, -3.14, 21.97], [-1.54, -0.04, 22.87], [-4.63, -7.54, 22.85], [-4.62, -5.67, 22.85], [-4.58, -13.21, 22.9], [-3.09, -2.51, 23.82], [-3.06, -12.57, 23.93], [-3.05, -0.62, 23.8], [-3.06, -10.66, 23.75], [-4.57, -10.12, 24.74], [-4.61, -5.03, 24.62], [-4.66, -8.19, 24.7], [-4.61, -3.17, 24.65], [-6.22, -7.44, 25.51], [-6.2, -5.56, 25.53], [-7.69, -14.98, 7.12], [-7.68, -13.27, 7.05], [-6.15, -2.6, 7.8], [-6.15, -12.53, 7.69], [-6.15, -0.74, 7.7], [-6.15, -10.74, 7.93], [-7.69, -9.98, 8.54], [-1.54, -5.05, 8.81], [-7.69, -8.18, 8.79], [-1.54, -3.19, 8.67], [-3.07, -15.06, 9.59], [-3.08, -7.59, 9.51], [-3.08, -5.67, 9.58], [-3.07, -13.21, 9.57], [-1.54, -2.52, 10.47], [-7.68, -12.55, 10.43], [-1.54, -0.65, 10.43], [-7.68, -10.68, 10.45], [-3.07, -10.06, 11.31], [-3.08, -5.04, 11.38], [-3.08, -8.16, 11.36], [-3.07, -3.15, 11.33], [-7.69, -15.07, 12.23], [-7.69, -7.57, 12.22], [-1.54, -5.65, 12.23], [-7.69, -13.19, 12.23], [-6.15, -2.51, 13.11], [-6.15, -12.57, 13.11], [-6.15, -0.63, 13.11], [-6.15, -10.68, 13.11], [-7.69, -10.05, 14.0], [-1.54, -5.02, 14.0], [-7.69, -8.17, 14.0], [-1.54, -3.14, 14.0], [-3.07, -15.08, 14.89], [-3.07, -7.54, 14.89], [-3.07, -5.65, 14.89], [-3.07, -13.19, 14.89], [-1.54, -2.51, 15.77], [-7.69, -12.57, 15.77], [-1.54, -0.63, 15.77], [-7.69, -10.68, 15.77], [-3.07, -10.05, 16.66], [-3.07, -5.02, 16.66], [-3.07, -8.17, 16.66], [-3.07, -3.14, 16.66], [-7.69, -15.08, 17.55], [-1.54, -7.54, 17.55], [-1.54, -5.65, 17.55], [-7.69, -13.19, 17.55], [-6.15, -2.51, 18.44], [-6.15, -12.57, 18.44], [-6.15, -0.63, 18.44], [-6.15, -10.68, 18.44], [-7.69, -10.05, 19.32], [-1.54, -5.02, 19.32], [-7.69, -8.17, 19.32], [-1.54, -3.14, 19.32], [-6.14, -0.02, 20.23], [-3.08, -7.53, 20.2], [-3.08, -5.65, 20.21], [-3.07, -13.2, 20.22], [-1.53, -2.52, 21.11], [-7.7, -12.58, 21.1], [-1.54, -0.63, 21.08], [-7.68, -10.69, 21.11], [-3.07, -10.05, 21.99], [-3.07, -5.01, 21.98], [-3.09, -8.17, 21.98], [-3.07, -3.13, 22.0], [-4.62, -0.03, 23.01], [-1.55, -7.52, 22.84], [-1.54, -5.63, 22.85], [-7.7, -13.21, 22.92], [-6.11, -2.5, 23.76], [-6.13, -12.5, 23.46], [-6.19, -0.63, 23.8], [-6.12, -10.72, 23.8], [-7.67, -10.11, 24.73], [-1.53, -4.92, 24.63], [-7.7, -8.2, 24.61], [-1.48, -3.06, 24.69], [-3.08, -7.44, 25.22], [-3.05, -5.67, 25.47], [-8.43, -15.22, 37.09], [-5.35, -15.22, 37.79], [-5.35, -15.23, 34.68], [-8.43, -15.22, 34.13], [-8.46, -15.23, 30.68], [-5.38, -15.22, 31.33], [-4.67, -15.93, 25.67], [-8.43, -15.2, 27.69], [-2.28, -3.15, 37.09], [-5.35, -3.15, 37.79], [-5.35, -3.16, 34.68], [-2.28, -3.16, 34.13], [-2.28, -3.14, 31.06], [-5.36, -3.11, 31.34], [-5.47, -3.45, 26.81], [-2.31, -3.04, 28.09], [-2.28, -9.19, 37.09], [-5.35, -9.19, 37.79], [-5.35, -9.19, 34.68], [-2.28, -9.19, 34.13], [-2.31, -9.21, 31.11], [-5.38, -9.22, 31.17], [-5.32, -9.23, 27.51], [-2.28, -9.11, 28.1], [-5.35, -6.17, 37.09], [-2.28, -6.17, 37.79], [-2.28, -6.17, 34.68], [-5.35, -6.17, 34.13], [-5.36, -6.16, 31.22], [-2.26, -6.17, 31.31], [-1.79, -6.04, 27.54], [-4.91, -6.18, 28.4], [-5.35, -12.21, 37.09], [-2.28, -12.2, 37.79], [-2.28, -12.21, 34.68], [-5.35, -12.21, 34.13], [-5.41, -12.24, 30.91], [-2.33, -12.25, 31.28], [-2.65, -12.01, 26.8], [-5.6, -12.32, 27.9]], "largest_force_eV_per_A": 0.098}, "notes_on_the_results": {"warnings": ["Alone, the slab of SiC has states deep in its gap, as a face that isn't fully reconstructed does. Its bare levels, the dipole and the work may therefore be far from a real surface's, and so may the line-up where the crystals hardly bond.", "The joined cell has rearranged, moving an atom of Tb in TbTe by 2.6 Å, and another search could end elsewhere.", "The crystals have begun to react or mix, and the values include that. These atoms have lost at least half of their shortest bonds to their own crystal, and are bonded to the other: 1 Tb of TbTe (from Te to C).", "In the joined cell, through much of the slab of TbTe, some distances between neighbours have changed by about 0.3 Å beyond any strain, so it may no longer have the structure that is named."]}, "run_times": ["structure search with the learned potential PET-MAD and D3 (208 atoms): 682 s on 16 vCPUs (AMD EPYC).", "r²SCAN+rVV10 potentials and edges of a bulk crystal in our DFT code (12 atoms): 10 s on 16 vCPUs (AMD EPYC).", "HSE06 band edges of a bulk crystal in our DFT code (12 atoms): 13 s on 16 vCPUs (Intel Xeon).", "r²SCAN+rVV10 relaxation of a slab in our DFT code, 6 runs (40 to 208 atoms): 29 to 2,617 s each on 16 vCPUs (AMD EPYC, Intel Xeon).", "r²SCAN+rVV10 single point of a slab in our DFT code, 5 runs (40 to 208 atoms): 35 to 392 s each on 16 vCPUs (AMD EPYC, Intel Xeon)."]}